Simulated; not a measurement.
{"property": "local vibrational modes of a defect", "host": "α-Al₂O₃", "formula": "Al2O3", "defect": "F on a site of O", "symbol": "F_O", "charge": "+1", "space_group_of_the_host": "R-3c", "series": ["Local modes of an atom on a site of O in α-Al₂O₃", "Local modes of F_O in α-Al₂O₃, by charge", "Local modes of F_O(+1) across hosts"], "method": "Every value is calculated by DFT, and not measured, in the plane-wave PAW program VASP 6.6.1, and is in the meta-GGA r²SCAN unless it's under another method's name. The cell has 80 sites, on the lattice of r²SCAN in our DFT code, with one mean-value k-point, a cutoff of 500 eV and the PAW files Al, F_GW_new and O_GW_new. Its charge has a uniform background, and its forces no correction for that. Each run began with a rough one in PBEsol, from neutral atoms, whose mismatch in charge can set off a BRMIX warning there. The form and spin that it starts from were the lowest at this charge in HSE06, in a search of many sites, shapes and spins in our DFT code, on an earlier build, in which this charge is stable for some Fermi levels. That leaves out states whose carrier spreads into the host's bands. Such a search misses a lower form in about 4% of cases. r²SCAN relaxed that start, and moved the light atom (F#1) by ±0.02 Å along three axes. The other force constants began as the perfect supercell's in r²SCAN, with guessed springs for new bonds. Those that a local mode needs were then calculated, by further moves along it, until at least 95% of it lay along calculated moves. That analysis is by our own code. To compare methods, the screened hybrid HSE06 and the GGAs PBEsol and RPBE were each set to relax the defect in that cell, and to move one light atom there along its stiffest axis. All keep that one lattice. Each method's own would change its values. There is no dispersion term, spin–orbit coupling, temperature or zero-point expansion of the lattice.", "lab_check": "For modes of heavier atoms, r²SCAN passed a check against 45 measured lines in semiconductors, with none in an oxide. It found no mode for one. Its harmonic values of the rest were 2.0% off on average and 9% at worst, and its changes between defects in one host were 8% off, with the right sign in 269 of the 270 that were over 3%. HSE06 was about 2% off, and PBEsol and RPBE 3 to 4% too low. Over both H and heavier atoms, 45 isotope shifts were 4.6% off. Most of the measured lines were read in abstracts, reviews and tables, and no mode in a gap of the host's bands was among them.", "known_error": "In 95 defects in oxides, nitrides and other crystals with wide gaps, a cell of about twice this size changed local modes by 0.5% on average and 2.6% at most, but for one that relaxed otherwise. A 2×2×2 k-mesh changed those of about 120 defects by 0.2% on average and 3% at most. Harder PAW files at 950 eV changed 115 defects' modes by 0.5% on average and 7% at most. Moving every atom changed three defects' by at most 0.2%. A mode near a band's edge can count as local in one cell and not in another, and one can be missed if it's weakly localised, above all in a gap, or if it lies mostly on a displaced neighbour. Under 1,000 cm⁻¹ HSE06's values, which come from its forces, are now and then rough. ", "definitions": "A local mode here lies outside the perfect crystal's phonon bands (over 1% above their top, or in a gap and 2.5% clear of them), and has at least 30% of its kinetic energy on the light atoms and their neighbours. The defect's other atoms may have modes of their own, which are given apart, and only where they were calculated and lie over 2% above the bands. The point group is that of the atoms within about 3 Å of the defect, to 0.05 Å. Modes that it makes degenerate are given as one, at their mean, since the cell's shape and its k-points can split them, and can lower the point group too. Wavenumbers are harmonic unless they're called anharmonic, and are for each element's commonest isotope. Whether a mode shows in infrared absorption or Raman scattering isn't calculated. A light atom's force constants and own wavenumbers are with every other atom held, along its three principal axes, and aren't lines of a spectrum. Its quartiles are those of the wavenumbers among which its kinetic energy along that axis is shared once all atoms move. Inside the host's bands these are rough, since they rest mostly on the perfect crystal's force constants, and are no sharp lines. A small v is a vacancy.", "structure_in_r²SCAN": {"shape": "One F lies on a 4-fold site of O, with 4 Al at 1.94 to 2.18 Å.", "point_group": "C2", "atoms_Å": {"F#1": "0.000 0.000 0.000", "Al#2": "0.867 -1.464 0.924", "Al#3": "0.868 1.464 -0.924", "Al#4": "-1.674 0.009 -1.401", "Al#5": "-1.674 -0.009 1.401"}, "largest_force_left_eV/Å": 0.008}, "electrons_in_r²SCAN": {"net_spin_μB": 0, "least_gap_within_one_spin_at_the_k_point_eV": 7.96, "energies_of_other_net_spins_above_it_unrelaxed_eV": {"2 μB": 7.96}}, "top_of_the_host's_phonon_bands_in_r²SCAN": "877 cm⁻¹, from the force constants of a perfect cell of 190 sites. Those lack the long-range field of the longest longitudinal optical waves, which may lie higher, or in a gap. Without that field a gap among the optical bands can also close, and a mode in it then isn't listed.", "local_modes": "In r²SCAN none was found about F#1, whose motion is shared among the host's own modes, or only weakly localised.", "light_atoms_in_r²SCAN": [{"atom": "F#1", "neighbours_Å": {"Al#2": 1.936, "Al#3": 1.936, "Al#5": 2.183, "Al#4": 2.183}, "principal_axes": [{"axis": "0.00 -0.78 0.63", "force_constant_eV/Å²": 11.6, "own_wavenumber_cm⁻¹": 407, "quartiles_cm⁻¹": [360, 380, 420]}, {"axis": "1.00 0.01 0.00", "force_constant_eV/Å²": 8.87, "own_wavenumber_cm⁻¹": 356, "quartiles_cm⁻¹": [290, 310, 350]}, {"axis": "-0.01 0.63 0.78", "force_constant_eV/Å²": 6.48, "own_wavenumber_cm⁻¹": 304, "quartiles_cm⁻¹": [250, 280, 310]}]}], "own_wavenumber_of_F#1_along_its_stiffest_axis": {"by_method_cm⁻¹": {"r²SCAN": 407, "HSE06": 401, "PBEsol": 404, "RPBE": 418}, "methods'_range_as_%_of_their_mean": 4.1}, "bonds_by_method_Å": {"mean from F#1 to Al#2 and Al#3": {"r²SCAN": 1.936, "HSE06": 1.938, "PBEsol": 1.939, "RPBE": 1.939}}, "host_crystal": {"primitive_cell_Å": ["-4.7596 0.0000 0.0000", "2.3798 -4.1219 0.0000", "-2.3798 1.3740 4.3321"], "supercell_matrices": {"80 sites": [[-2, -2, 0], [-2, 0, 0], [0, 0, -2]]}}, "run_times": ["r²SCAN relaxation, force constants and local modes, in VASP, in the small cell (80 atoms): 528 s on 16 vCPUs (AMD EPYC).", "HSE06 relaxation and displacements, in VASP, in the small cell (80 atoms): 839 s on 16 vCPUs (AMD EPYC).", "PBEsol relaxation and displacements, in VASP, in the small cell (80 atoms): 217 s on 16 vCPUs (Intel Xeon).", "RPBE relaxation and displacements, in VASP, in the small cell (80 atoms): 120 s on 16 vCPUs (AMD EPYC).", "r²SCAN single point at another spin, in VASP, in the small cell (80 atoms): 125 s on 16 vCPUs (Intel Xeon)."]}